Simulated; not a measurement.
{"property": "structure and energy of a dislocation's core", "host": "SiC", "host_structure": "zinc-blende", "dislocation": "Lomer edge dislocation", "burgers_vector": "1/2⟨110⟩, 3.08 Å long", "line": "⟨110⟩", "glide_plane": "{001}", "form": "another bonding, which relaxed from the start '6/8 ring' (rings as seen along the line)", "series": "The Lomer edge dislocation by host and by form, and the dislocations of 3C-SiC.", "cell": "A periodic cell of 280 atoms, 6.2 Å long along the line, has two straight dislocations of opposite sign. Each lies 13 Å from the nearest other, and the cell was strained to cancel its mean stress, except along the line. The two cores are chemically unlike.", "method": "Plane-wave PAW DFT, at 0 K, with no vibrations or spin–orbit coupling. Every run has a cutoff of 330 eV (the middle of its fade, and below the program's default for many elements) and Gaussian smearing of 0.01 eV. r²SCAN relaxed the structures, at its own lattice. The values in HSE06 and a dielectric-dependent r²SCAN hybrid (15.3% exact exchange, which is 1/ε∞ in r²SCAN) are single points on those. Each supercell's energy follows the DFT code's search for lower electronic states, magnetic ones included. Forces are under 0.005 eV/Å on a 1×1×2 k-mesh that is shifted by a quarter step. The final energies and bands are on Γ-centred meshes, of 1×1×6 in r²SCAN, and 1×1×4 in HSE06 and the dielectric-dependent r²SCAN hybrid.", "search": "Classical potentials, fitted to other crystals of this sort or to this one, relaxed 2848 starts from elasticity, some after heating. DFT relaxed 3 of their low or well-known forms. The learned potential PET-MAD then relaxed 320 random leaps from the lowest, and DFT relaxed 1 of its other forms. Only neutral, stoichiometric cells of this period were tried.", "definition": "Energies are for each Å of one dislocation, as the mean of the two. The excess is over the same atoms in the perfect crystal, and depends on this cell. The core's energy is that less the array's anisotropic elastic energy, such that a lone dipole of width d along x has 2 E_core + 2 K ln(d/b). So it depends on the choice of b as the core's radius. The excess volume is the cell's over the crystal's for the same atoms, at the crystal's length along the line. It includes the change that would cancel the relaxation's leftover stress, by linear elasticity. Forms are compared by the core's energy, with r²SCAN's elastic energies in every method.", "known_errors": "This kind of calculation missed its check against measurements. Only 4 of 11 HSE06 level depths were within a factor of 1.5 (median error 61%), and those of partials in CdTe, ZnSe and GaN, which charge each other in these cells, were 680–850% too deep. r²SCAN matched 9 of 11 imaged forms, no better than guessing, missing AlN's edge and GaN's mixed core. Two spacings in CdTe were 1% and 11% too wide. Energies and bond lengths are unchecked. For the lowest forms of 12 partials and Lomer dislocations, a cell with 1.8 times the atoms changed the core's energy by 0.005 eV/Å (2%) on average, and the array's HSE06 gap by 0.05 eV (5%). Split and metallic cores can change several times as much. In 19 random cases, twice as many leaps from another seed found a lower form twice, by up to 0.015 eV/Å (4%), and once missed the first search's, by 0.07 eV/Å (12%). In 58 tests of r²SCAN, PBEsol and RPBE on small cells, these settings gave forces within 0.5% of those at 600 eV with the default cores.", "doubts": ["Some of these results are doubtful; see the notes after them."], "excess_energy_eV_per_ang": {"r²SCAN": 2.898, "HSE06": 2.936, "dielectric-dependent r²SCAN hybrid": 3.003}, "in_r²SCAN": {"core_energy_eV_per_ang": 1.08, "elastic_energy_eV_per_ang": 1.818, "prefactor_K_eV_per_ang": 1.234, "excess_volume_ang3_per_ang": 4.2, "crystal": {"lattice_ang": {"a": 4.356}, "stiffness_GPa": {"C11": 413, "C12": 134, "C44": 260}}}, "forms": {"energy_over_r²SCAN's_lowest_form_eV_per_ang": {"5/7 ring (rings as seen along the line)": {"r²SCAN": 0.0, "HSE06": 0.0, "dielectric-dependent r²SCAN hybrid": 0.0}}, "caution": "Some of these results are doubtful; see the notes after them.", "notes_on_the_results": {"caution": ["The forms' two cores ended from 15 to 18 Å apart along x. The elastic term makes up for that only roughly: one 60° core of Si differed by 0.06 eV/Å (18%) between 17 and 21 Å."]}}, "Kohn_Sham_levels": {"about": "In eV above the perfect crystal's valence edge, as the potential at the atoms farthest from the cores places it, and at the mesh's k-points. Each lowest_empty_level includes any fall that r²SCAN finds on a mesh with 3×3 points across the line, which catches valleys away from Γ. They include the shifts from the array's strain. Where has_gap is false, bands overlap or are partly filled. bands has up to four filled and four empty ones that reach into the gap (in a magnetic cell each is one spin's), each as its lowest and highest level, its filling, and at its end nearest mid-gap its shares within 2.3 bonds of the Si core and the C core (where an even spread gives 0.11).", "r²SCAN": {"crystal's_gap": 1.72, "highest_filled_level": 1.3, "lowest_empty_level": 1.3, "has_gap": false, "sum_of_the_moments'_sizes_muB": 1.6}, "HSE06": {"crystal's_gap": 2.23, "highest_filled_level": 1.64, "lowest_empty_level": 2.04, "has_gap": true, "sum_of_the_moments'_sizes_muB": 1.37, "bands": [[0.25, 0.43, 1.0, 0.05, 0.72], [0.28, 0.42, 1.0, 0.04, 0.73], [0.4, 1.64, 1.0, 0.87, 0.0], [0.42, 1.64, 1.0, 0.86, 0.0], [2.04, 2.19, 0.0, 0.65, 0.02], [2.08, 2.19, 0.0, 0.63, 0.02]]}, "dielectric-dependent r²SCAN hybrid": {"crystal's_gap": 2.6, "highest_filled_level": 1.63, "lowest_empty_level": 2.46, "has_gap": true, "sum_of_the_moments'_sizes_muB": 1.48}}, "structure_in_r²SCAN": {"about": "z is along the line, and y normal to {001}. The atoms nearest to a core are given as element, x, y and z in Å from its middle, and Löwdin charge in e (less the cell's mean). Atoms count as bonded within 1.2 times the crystal's bond, and like ones that share no unlike neighbour within 1.22 times their covalent radii's sum and 1.4 bonds (1.5 if both lack a neighbour). A core is named after the element of most of its oddly bonded atoms.", "cell_ang": [[15.88, -15.42, -1.57], [15.12, 15.42, 1.56], [0.0, 0.0, 6.16]], "Si core": {"period_ang": 3.08, "in_6.16_ang_of_line": {"rings_of_3_4_5_or_7_atoms": {"4": 2, "5": 4}, "atoms_without_their_four_usual_neighbours": {"C bonded to 3 Si": 2, "Si bonded to 2 C and 2 Si": 2, "Si bonded to 3 C and 2 Si": 2}}, "shortest_and_longest_bonds_ang": {"Si–C": [1.76, 2.14], "Si–Si": [2.62, 2.63]}, "least_and_greatest_bond_angle_deg": [72, 153], "least_and_greatest_Voronoi_volume_percent_over_the_crystal's": [-10.5, 33.1], "electron's_potential_energy_around_it_over_the_far_atoms'_eV": -0.1, "atoms": ["Si 1.28 -0.35 3.08 0.74", "Si 1.28 -0.35 6.16 0.74", "Si 0.55 1.65 4.62 0.52", "Si 0.55 1.65 1.54 0.52", "C 1.02 -1.58 1.54 -0.94", "C 1.02 -1.58 4.62 -0.94", "C -2.05 0.87 3.08 -0.90", "C -2.07 0.87 6.16 -0.89", "Si -0.68 -2.71 1.54 0.96", "Si -0.68 -2.71 4.62 0.96", "Si -2.24 1.82 1.54 1.10", "Si -2.24 1.82 4.62 1.10", "Si -2.87 -0.69 3.08 1.03", "Si -2.89 -0.69 6.16 1.03", "C -0.82 2.90 1.54 -1.06", "C -0.82 2.90 4.62 -1.06", "C -2.55 -1.74 1.54 -0.99", "C -2.55 -1.74 4.62 -0.99", "C 3.07 0.49 3.08 -1.01", "C 3.07 0.49 6.16 -1.01", "C 1.99 2.80 4.62 -1.07", "C 1.99 2.80 1.54 -1.07"]}, "C core": {"period_ang": 6.16, "in_6.16_ang_of_line": {"rings_of_3_4_5_or_7_atoms": {"5": 3, "7": 3}, "atoms_without_their_four_usual_neighbours": {"C bonded to 1 C and 2 Si": 1, "C bonded to 1 C and 3 Si": 1, "C bonded to 2 C and 1 Si": 1, "C bonded to 3 Si": 1, "Si bonded to 3 C": 1, "Si bonded to 3 C and 1 Si": 2}}, "shortest_and_longest_bonds_ang": {"Si–C": [1.79, 2.11], "Si–Si": [2.36, 2.36], "C–C": [1.38, 1.51]}, "least_and_greatest_bond_angle_deg": [95, 138], "least_and_greatest_Voronoi_volume_percent_over_the_crystal's": [-9.4, 39.6], "electron's_potential_energy_around_it_over_the_far_atoms'_eV": -0.05, "atoms": ["C -0.11 -0.41 1.94 -0.22", "C -1.10 0.69 1.62 -0.72", "C -1.06 0.78 4.67 -0.97", "C -0.40 -1.56 2.63 -0.62", "Si 1.76 -0.51 1.58 1.03", "Si 1.82 -0.54 4.60 0.99", "Si -0.87 1.83 0.03 0.96", "Si -0.89 1.88 3.16 0.98", "C 2.01 -1.50 6.16 -1.04", "C 2.24 -1.52 3.08 -1.08", "Si -2.75 -0.21 4.64 1.02", "Si -2.85 -0.22 1.56 1.04", "Si 0.71 -2.77 6.12 0.79", "Si 0.95 -2.75 2.99 1.07", "C 2.88 0.92 4.61 -0.98", "C 2.91 0.90 1.53 -1.02", "C 0.84 2.96 0.03 -0.96", "C 0.84 2.97 3.10 -0.96", "Si -1.64 -2.63 6.12 0.77", "Si -1.87 -2.55 2.99 1.06", "C -2.95 -1.31 0.01 -1.01", "Si 2.62 1.99 0.01 1.01", "Si 2.62 2.00 3.07 1.01", "C -3.16 -1.29 3.10 -1.05"]}}, "notes_on_the_results": {"doubts": ["In r²SCAN this cell has little or no gap, so its energy and structure may depend on the few k-points along the line, and a hybrid's gap or moments there can be false.", "So whatever happens over about 5 Å from a core may owe more to the cell than to a lone dislocation."]}, "run_times": ["r²SCAN relaxations of a clean dipole's atoms and cell, in the DFT code, 3 runs (280 atoms): 533 to 1,313 s each on 8 vCPUs (AMD EPYC).", "r²SCAN band edges of a clean dipole, in the DFT code, 2 runs (280 atoms): 55 to 63 s each on 16 vCPUs (AMD EPYC).", "r²SCAN band edges of a clean dipole, in the DFT code (280 atoms): 25 s on one H100.", "r²SCAN single point of a clean dipole, with a search for lower electronic states, in the DFT code (280 atoms): 653 s on 8 vCPUs (AMD EPYC).", "HSE06 single point of a clean dipole, with a search for lower electronic states, in the DFT code (280 atoms): 26 s on one H200.", "dielectric-dependent r²SCAN hybrid single point of a clean dipole, with a search for lower electronic states, in the DFT code (280 atoms): 30 s on one H200.", "a search for other forms of the cores, with the learned potential PET-MAD, 2 runs (280 atoms): 642 to 831 s each on 16 vCPUs (AMD EPYC).", "r²SCAN single point of the perfect supercell, with a search for lower electronic states, in the DFT code (280 atoms): 185 s on 8 vCPUs (AMD EPYC).", "HSE06 single point of the perfect supercell, with a search for lower electronic states, in the DFT code (280 atoms): 18 s on one H200.", "dielectric-dependent r²SCAN hybrid single point of the perfect supercell, with a search for lower electronic states, in the DFT code (280 atoms): 26 s on one H200."]}